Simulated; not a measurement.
{"series": "The cleavage of fcc Rh on (1 1 1), with H between sites", "what_changes": "the coverage", "about": "These values are gathered from the members' own records, and the series may have further members that aren't given here. A pair of members is compared in the methods that have both. The methods disagree on it if two put it in opposite orders, each by more than any stated margin, and it's otherwise too close to tell if one is within that margin. Signs are counted likewise. A percentage is null where the mean size is within the margin. Agreement between methods doesn't show that they're right.", "quantities": [{"quantity": "the change in the relaxed work of separation, in eV for each guest", "methods_and_checks": ["The work of separation is the energy to part the crystal at a cut, per unit area, and so is the sum of the two new faces' energies. The rigid one moves the two sides apart with no atom relaxed, and the traction is its slope with the opening. The relaxed work's change for each guest is the guest's energy on the new face less that in the crystal, which is the segregation energy in Rice and Wang's theory of embrittlement. A negative one weakens the crystal. The number of guests is fixed, as in a fast fracture, and every cell is neutral. r²SCAN relaxed a member in VASP 6.6.1 (a patched build), and any other functional is a single point on its structures, strained to its own lattice but for HSE06 and r²SCAN+rVV10. On the cases calculated so far, the main method passed its check against published measurements, most of them taken from abstracts or at second hand: against hydrogen's measured heats of adsorption on metals, less those of solution, the sign was right in 16 of 16. The size was off by 27% (0.19 eV) at the median of 16, and typically 1.3 times the measured one, and the order was right in 96% of the pairs whose measurements differ by over 30%."], "members": [{"member": "4.0 per nm²", "note": "From either of two starts, a single point for PBEsol's value kept under half the moments of the state that it repeats, so it may be another magnetic state's. From either of two starts, a single point for RPBE's value kept under half the moments of the state that it repeats, so it may be another magnetic state's. r²SCAN gave the host's atoms at the faces moments of up to 0.46 μB, though the crystal isn't a magnet. It tends to overstate metals' magnetism.", "r2SCAN": -0.86, "PBEsol": -0.8, "RPBE": -0.75, "r2SCAN+rVV10": -0.87}, {"member": "5.33 per nm²", "note": "From either of two starts, a single point for PBEsol's value kept under half the moments of the state that it repeats, so it may be another magnetic state's. From either of two starts, a single point for RPBE's value kept under half the moments of the state that it repeats, so it may be another magnetic state's. r²SCAN gave the host's atoms at the faces moments of up to 0.17 μB, though the crystal isn't a magnet. It tends to overstate metals' magnetism.", "r2SCAN": -0.85, "PBEsol": -0.79, "RPBE": -0.74, "r2SCAN+rVV10": -0.85}, {"member": "8.0 per nm²", "r2SCAN": -0.83, "PBEsol": -0.77, "RPBE": -0.72, "r2SCAN+rVV10": -0.82}, {"member": "15.99 per nm²", "r2SCAN": -0.79, "PBEsol": -0.72, "RPBE": -0.69, "r2SCAN+rVV10": -0.79}, {"member": "31.98 per nm²", "note": "The parted crystal is nearly as low as the guests' form in the crystal, or lower. So that form is probably only metastable, and a crack with the guests on its faces, which wasn't searched, may lie lower.", "r2SCAN": -0.78, "PBEsol": -0.72, "RPBE": -0.69, "r2SCAN+rVV10": -0.78}], "agreement": {"margin": 0.03, "all methods": {"on_each_member's_sign": {"agree": 5, "disagree": 0}, "on_each_pair's_order": {"agree": 4, "disagree": 0, "too_close_to_tell": 6}}, "PBEsol against r2SCAN": {"on_each_member's_sign": {"agree": 5, "disagree": 0}, "on_each_pair's_order": {"agree": 6, "disagree": 0, "too_close_to_tell": 4}, "mean_difference": 0.062, "mean_absolute_difference_as_percent_of_the_mean_size": 7.5, "mean_absolute_difference_in_changes_between_members_as_percent_of_their_mean_size": 9.1}, "RPBE against r2SCAN": {"on_each_member's_sign": {"agree": 5, "disagree": 0}, "on_each_pair's_order": {"agree": 4, "disagree": 0, "too_close_to_tell": 6}, "mean_difference": 0.104, "mean_absolute_difference_as_percent_of_the_mean_size": 12.7, "mean_absolute_difference_in_changes_between_members_as_percent_of_their_mean_size": 22.7}, "r2SCAN+rVV10 against r2SCAN": {"on_each_member's_sign": {"agree": 5, "disagree": 0}, "on_each_pair's_order": {"agree": 5, "disagree": 0, "too_close_to_tell": 5}, "mean_difference": 0.0, "mean_absolute_difference_as_percent_of_the_mean_size": 0.5, "mean_absolute_difference_in_changes_between_members_as_percent_of_their_mean_size": 18.2}}}, {"quantity": "the change in the peak of the rigid traction, in per cent", "methods_and_checks": ["The work of separation is the energy to part the crystal at a cut, per unit area, and so is the sum of the two new faces' energies. The rigid one moves the two sides apart with no atom relaxed, and the traction is its slope with the opening. The relaxed work's change for each guest is the guest's energy on the new face less that in the crystal, which is the segregation energy in Rice and Wang's theory of embrittlement. A negative one weakens the crystal. The number of guests is fixed, as in a fast fracture, and every cell is neutral. r²SCAN relaxed a member in VASP 6.6.1 (a patched build), and any other functional is a single point on its structures, strained to its own lattice but for HSE06 and r²SCAN+rVV10. On the cases calculated so far, the main method passed its check against published measurements, most of them taken from abstracts or at second hand: against hydrogen's measured heats of adsorption on metals, less those of solution, the sign was right in 16 of 16. The size was off by 27% (0.19 eV) at the median of 16, and typically 1.3 times the measured one, and the order was right in 96% of the pairs whose measurements differ by over 30%."], "members": [{"member": "4.0 per nm²", "note": "From either of two starts, a single point for PBEsol's value kept under half the moments of the state that it repeats, so it may be another magnetic state's. From either of two starts, a single point for RPBE's value kept under half the moments of the state that it repeats, so it may be another magnetic state's. r²SCAN gave the host's atoms at the faces moments of up to 0.46 μB, though the crystal isn't a magnet. It tends to overstate metals' magnetism.", "r2SCAN": -8.3, "PBEsol": -7.3, "RPBE": -7.2, "r2SCAN+rVV10": -7.8}, {"member": "5.33 per nm²", "note": "From either of two starts, a single point for PBEsol's value kept under half the moments of the state that it repeats, so it may be another magnetic state's. From either of two starts, a single point for RPBE's value kept under half the moments of the state that it repeats, so it may be another magnetic state's. r²SCAN gave the host's atoms at the faces moments of up to 0.17 μB, though the crystal isn't a magnet. It tends to overstate metals' magnetism.", "r2SCAN": -10.7, "PBEsol": -9.6, "RPBE": -9.5, "r2SCAN+rVV10": -10.2}, {"member": "8.0 per nm²", "r2SCAN": -15.9, "PBEsol": -14.1, "RPBE": -13.6, "r2SCAN+rVV10": -15.2}, {"member": "15.99 per nm²", "r2SCAN": -26.4, "PBEsol": -23.1, "RPBE": -21.5, "r2SCAN+rVV10": -25.3}, {"member": "31.98 per nm²", "note": "The parted crystal is nearly as low as the guests' form in the crystal, or lower. So that form is probably only metastable, and a crack with the guests on its faces, which wasn't searched, may lie lower.", "r2SCAN": -36.6, "PBEsol": -31.6, "RPBE": -31.8, "r2SCAN+rVV10": -34.9}], "agreement": {"margin": 1.0, "all methods": {"on_each_member's_sign": {"agree": 5, "disagree": 0}, "on_each_pair's_order": {"agree": 10, "disagree": 0}}, "PBEsol against r2SCAN": {"on_each_member's_sign": {"agree": 5, "disagree": 0}, "on_each_pair's_order": {"agree": 10, "disagree": 0}, "mean_difference": 2.44, "mean_absolute_difference_as_percent_of_the_mean_size": 12.5, "mean_absolute_difference_in_changes_between_members_as_percent_of_their_mean_size": 14.1}, "RPBE against r2SCAN": {"on_each_member's_sign": {"agree": 5, "disagree": 0}, "on_each_pair's_order": {"agree": 10, "disagree": 0}, "mean_difference": 2.86, "mean_absolute_difference_as_percent_of_the_mean_size": 14.6, "mean_absolute_difference_in_changes_between_members_as_percent_of_their_mean_size": 15.5}, "r2SCAN+rVV10 against r2SCAN": {"on_each_member's_sign": {"agree": 5, "disagree": 0}, "on_each_pair's_order": {"agree": 10, "disagree": 0}, "mean_difference": 0.9, "mean_absolute_difference_as_percent_of_the_mean_size": 4.6, "mean_absolute_difference_in_changes_between_members_as_percent_of_their_mean_size": 4.1}}}]}